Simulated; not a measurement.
{"formula": "Cs2PoOF4", "space_group": "Cmcm", "property": "band gap", "method": {"name": "HSE06, without phonons or spin–orbit coupling, but for the values that name the coupling", "program": "dft", "known_error": "We have no test against measurement on compounds of Po or At, and in our tests on 56 of Tl, Pb or Bi, HSE06 without spin–orbit coupling missed the measured gap by 0.5 eV on average, and was usually too wide."}, "notes": ["HSE06's band edges were sought on its k-mesh, at points where the ground state's bands lie at or near their edges, and where its own levels pointed to a narrower gap. So a place that symmetry doesn't fix is usually taken from those bands, and is only rough.", "The change that spin–orbit coupling makes to the gap is from HSE06 made self-consistent with it.", "In our tests on 16 gaps under 4 eV, HSE06 with the coupling was 0.2 eV narrower than measured on average, and it can be 1 eV narrower in an ionic crystal.", "Coordinates of k are in the reciprocal axes of the conventional cell.", "The remaining notes are on the crystal's structure and ground state.", "Nearly all the compounds of Po from which the hull is built are copies of like elements' compounds, so a missing competing phase is likelier than usual."], "structure": {"cell": {"a": 6.885, "b": 14.626, "c": 7.241}, "sites": [["Cs", "4c", 0, 0.0588, 0.25], ["Cs", "4c", 0, 0.7447, 0.25], ["Po", "4c", 0, 0.3919, 0.25], ["O", "4c", 0, 0.2623, 0.25], ["F", "16h", 0.2265, 0.3922, 0.0419]], "relaxed_in": "r²SCAN", "starting_structure": "a guess, made by putting other elements into another crystal's structure, with its cell estimated from like compounds, by learned potentials and a fit to DFT's volumes"}, "values": {"band_gap_eV": 6.34, "gap_type": "indirect, but nearly direct", "valence_top_at": "Γ", "conduction_bottom_at": "near k = (0, 1, 0.33)", "least_direct_gap_eV": 6.36, "least_direct_gap_at": "near k = (0, 1, 0.3)", "band_gap_with_spin_orbit_eV": 5.8, "gap_type_with_spin_orbit": "direct, or nearly so", "least_direct_gap_with_spin_orbit_eV": 5.8}, "ground_state": {"method": "r²SCAN", "program": "dft", "energy_above_hull_meV_per_atom": 9, "band_gap_eV": 5.28, "band_gap_with_spin_orbit_eV": 4.67, "magnetic_order": "none"}, "run_times": {"this_property": ["HSE06 single point with band energies, 2 runs (16 atoms, 3×3×3 k-mesh): 15 s (bands at 4 k-points) and 42 s (bands at 7 k-points) on 16 vCPUs (Intel Xeon).", "HSE06+SOC single point with band energies (16 atoms, 3×3×3 k-mesh, bands at 4 k-points): 4.8 min on 32 vCPUs (Intel Xeon).", "Together these used 2.8 vCPU-hours."]}}